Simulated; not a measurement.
{"series": "Solutes and the host's own atoms diffusing along the (11-22)[1-100] symmetric tilt boundary of Ru (hcp)", "what_changes": "the moving element", "about": "These values are gathered from the members' own records, and the series may have further members that aren't given here. A pair of members is compared in the methods that have both. The methods disagree on it if two put it in opposite orders, each by more than any stated margin, and it's otherwise too close to tell if one is within that margin. Signs are counted likewise. A percentage is null where the mean size is within the margin. Agreement between methods doesn't show that they're right.", "quantities": [{"quantity": "activation energy in the easiest direction, in eV", "methods_and_checks": [{"for": ["H", "Li", "Be", "B", "C", "N", "O", "F", "Na", "Mg", "Al", "Si", "P", "S", "Cl", "Ar", "Ca", "Sc", "Ti", "V", "Ni", "Cu", "Zn", "Ga", "Ge", "As", "Se", "Br", "Y", "Zr", "Nb", "Mo", "Ru's own atoms", "Rh", "Pd", "Ag", "In", "Sn", "Sb", "Te", "Hf", "Ta", "W", "Re", "Ir", "Pt", "Pb"], "about": "r²SCAN forms and saddles in the DFT code, from a learned potential's search, with the other methods as single points on those structures, scaled to their own lattices. They're at 0 K, with one defect in a small periodic cell. Each activation energy counts from the lowest state in its own cell, so a boundary that binds the mover can have a higher one than the crystal and still carry more. H, B, C, N and O were made to travel only as interstitials. This sort missed its lab check, of activation energies in metals. Differences between guests in one metal were off by 0.41 eV, or 148% of their measured size. Differences between metals' self-diffusion were off by 0.50 eV, or 54% of their measured size. Most guests' measurements are of the triple product, which includes segregation, and were compared with the route's top over the guest in the perfect crystal. The median of three of our higher-energy boundaries stood for a polycrystal. Each was taken in its easiest direction, though a real polycrystal needs the harder ones too."}, {"for": ["Cr", "Mn", "Co"], "about": "r²SCAN forms and saddles in the DFT code, from a learned potential's search, with the other methods as single points on those structures, scaled to their own lattices. They're at 0 K, with one defect in a small periodic cell. Each activation energy counts from the lowest state in its own cell, so a boundary that binds the mover can have a higher one than the crystal and still carry more. H, B, C, N and O were made to travel only as interstitials. This sort missed its lab check, of activation energies in metals. Differences between guests in one metal were off by 0.41 eV, or 148% of their measured size. Differences between metals' self-diffusion were off by 0.50 eV, or 54% of their measured size. Most guests' measurements are of the triple product, which includes segregation, and were compared with the route's top over the guest in the perfect crystal. The median of three of our higher-energy boundaries stood for a polycrystal. Each was taken in its easiest direction, though a real polycrystal needs the harder ones too."}], "members": [{"member": "H", "PBEsol": 0.56, "RPBE": 0.44}, {"member": "Li", "r²SCAN": 3.52, "PBEsol": 3.73, "RPBE": 3.27}, {"member": "Be", "r²SCAN": 2.76, "PBEsol": 2.89, "RPBE": 2.6}, {"member": "B", "r²SCAN": 2.22, "PBEsol": 2.39, "RPBE": 2.11}, {"member": "C", "r²SCAN": 1.56, "PBEsol": 1.81, "RPBE": 1.49}, {"member": "N", "r²SCAN": 0.92, "PBEsol": 1.11}, {"member": "O", "r²SCAN": 0.82, "PBEsol": 0.8, "RPBE": 0.68}, {"member": "F", "r²SCAN": 1.75, "PBEsol": 1.79, "RPBE": 1.75}, {"member": "Na", "r²SCAN": 3.55, "PBEsol": 3.75, "RPBE": 3.3}, {"member": "Mg", "r²SCAN": 3.64, "PBEsol": 3.85, "RPBE": 3.39}, {"member": "Al", "r²SCAN": 3.61, "PBEsol": 3.82, "RPBE": 3.35}, {"member": "Si", "r²SCAN": 3.52, "PBEsol": 3.75, "RPBE": 3.3}, {"member": "P", "r²SCAN": 2.75, "PBEsol": 3.05, "RPBE": 2.5}, {"member": "S", "r²SCAN": 2.12, "PBEsol": 2.27, "RPBE": 1.96}, {"member": "Cl", "r²SCAN": 2.97, "PBEsol": 3.01, "RPBE": 2.82}, {"member": "Ar", "r²SCAN": 3.14, "PBEsol": 3.32, "RPBE": 2.95}, {"member": "Ca", "r²SCAN": 3.57, "PBEsol": 3.75, "RPBE": 3.33}, {"member": "Sc", "r²SCAN": 3.61, "PBEsol": 3.81, "RPBE": 3.37}, {"member": "Ti", "r²SCAN": 3.56, "PBEsol": 3.77, "RPBE": 3.32}, {"member": "V", "r²SCAN": 3.51, "PBEsol": 3.72, "RPBE": 3.26}, {"member": "Cr", "r²SCAN": 3.47, "PBEsol": 3.83, "RPBE": 3.33}, {"member": "Mn", "r²SCAN": 3.47, "PBEsol": 3.75, "RPBE": 3.23}, {"member": "Co", "r²SCAN": 3.53, "PBEsol": 3.82, "RPBE": 3.32}, {"member": "Ni", "r²SCAN": 3.51, "PBEsol": 3.75, "RPBE": 3.26}, {"member": "Cu", "r²SCAN": 3.47, "PBEsol": 3.71, "RPBE": 3.22}, {"member": "Zn", "r²SCAN": 3.53, "PBEsol": 3.75, "RPBE": 3.29}, {"member": "Ga", "r²SCAN": 3.54, "PBEsol": 3.76, "RPBE": 3.3}, {"member": "Ge", "r²SCAN": 3.52, "PBEsol": 3.75, "RPBE": 3.28}, {"member": "As", "r²SCAN": 3.47, "PBEsol": 3.71, "RPBE": 3.24}, {"member": "Se", "r²SCAN": 3.47, "PBEsol": 3.72, "RPBE": 3.23}, {"member": "Br", "r²SCAN": 3.24, "PBEsol": 3.51, "RPBE": 3.03}, {"member": "Y", "r²SCAN": 3.57, "PBEsol": 3.76, "RPBE": 3.33}, {"member": "Zr", "r²SCAN": 3.66, "PBEsol": 3.84, "RPBE": 3.41}, {"member": "Nb", "r²SCAN": 3.67, "PBEsol": 3.87, "RPBE": 3.42}, {"member": "Mo", "r²SCAN": 3.6, "PBEsol": 3.81, "RPBE": 3.35}, {"member": "Ru's own atoms", "r²SCAN": 3.41, "PBEsol": 3.64, "RPBE": 3.18}, {"member": "Rh", "r²SCAN": 3.41, "PBEsol": 3.63, "RPBE": 3.18}, {"member": "Pd", "r²SCAN": 3.45, "PBEsol": 3.66, "RPBE": 3.21}, {"member": "Ag", "r²SCAN": 3.53, "PBEsol": 3.74, "RPBE": 3.29}, {"member": "In", "r²SCAN": 3.66, "PBEsol": 3.86, "RPBE": 3.41}, {"member": "Sn", "r²SCAN": 3.63, "PBEsol": 3.84, "RPBE": 3.37}, {"member": "Sb", "r²SCAN": 3.55, "PBEsol": 3.76, "RPBE": 3.29}, {"member": "Te", "r²SCAN": 3.43, "PBEsol": 3.65, "RPBE": 3.19}, {"member": "Hf", "r²SCAN": 3.7, "PBEsol": 3.89, "RPBE": 3.45}, {"member": "Ta", "r²SCAN": 3.71, "PBEsol": 3.91, "RPBE": 3.46}, {"member": "W", "r²SCAN": 3.65, "PBEsol": 3.86, "RPBE": 3.4}, {"member": "Re", "r²SCAN": 3.56, "PBEsol": 3.77, "RPBE": 3.32}, {"member": "Ir", "r²SCAN": 3.52, "PBEsol": 3.74, "RPBE": 3.27}, {"member": "Pt", "r²SCAN": 3.45, "PBEsol": 3.66, "RPBE": 3.21}, {"member": "Pb", "r²SCAN": 3.62, "PBEsol": 3.82, "RPBE": 3.36}]}, {"quantity": "segregation energy of the lowest state, in eV (negative where it's bound)", "methods_and_checks": [{"for": ["H", "Li", "Be", "B", "C", "N", "O", "F", "Na", "Mg", "Al", "Si", "P", "S", "Cl", "Ar", "Ca", "Sc", "Ti", "V", "Ni", "Cu", "Zn", "Ga", "Ge", "As", "Se", "Br", "Y", "Zr", "Nb", "Mo", "Rh", "Pd", "Ag", "In", "Sn", "Sb", "Te", "Hf", "Ta", "W", "Re", "Ir", "Pt", "Pb"], "about": "r²SCAN forms and saddles in the DFT code, from a learned potential's search, with the other methods as single points on those structures, scaled to their own lattices. They're at 0 K, with one defect in a small periodic cell. Each activation energy counts from the lowest state in its own cell, so a boundary that binds the mover can have a higher one than the crystal and still carry more. H, B, C, N and O were made to travel only as interstitials. This sort missed its lab check, of activation energies in metals. Differences between guests in one metal were off by 0.41 eV, or 148% of their measured size. Differences between metals' self-diffusion were off by 0.50 eV, or 54% of their measured size. Most guests' measurements are of the triple product, which includes segregation, and were compared with the route's top over the guest in the perfect crystal. The median of three of our higher-energy boundaries stood for a polycrystal. Each was taken in its easiest direction, though a real polycrystal needs the harder ones too."}, {"for": ["Cr", "Mn", "Co"], "about": "r²SCAN forms and saddles in the DFT code, from a learned potential's search, with the other methods as single points on those structures, scaled to their own lattices. They're at 0 K, with one defect in a small periodic cell. Each activation energy counts from the lowest state in its own cell, so a boundary that binds the mover can have a higher one than the crystal and still carry more. H, B, C, N and O were made to travel only as interstitials. This sort missed its lab check, of activation energies in metals. Differences between guests in one metal were off by 0.41 eV, or 148% of their measured size. Differences between metals' self-diffusion were off by 0.50 eV, or 54% of their measured size. Most guests' measurements are of the triple product, which includes segregation, and were compared with the route's top over the guest in the perfect crystal. The median of three of our higher-energy boundaries stood for a polycrystal. Each was taken in its easiest direction, though a real polycrystal needs the harder ones too."}], "members": [{"member": "H", "r²SCAN": -0.1, "PBEsol": -0.13, "RPBE": -0.1}, {"member": "Li"}, {"member": "Be"}, {"member": "B", "r²SCAN": -1.52, "PBEsol": -1.62, "RPBE": -1.41}, {"member": "C", "r²SCAN": -0.87, "PBEsol": -0.98}, {"member": "N", "r²SCAN": -0.66, "PBEsol": -0.77, "RPBE": -0.63}, {"member": "O", "PBEsol": -0.7}, {"member": "F", "r²SCAN": -0.98, "PBEsol": -0.99, "RPBE": -0.92}, {"member": "Na", "RPBE": -0.58}, {"member": "Mg"}, {"member": "Al"}, {"member": "Si", "RPBE": -0.32}, {"member": "P", "r²SCAN": -0.64, "PBEsol": -0.63}, {"member": "S", "r²SCAN": -0.88, "PBEsol": -0.87, "RPBE": -0.82}, {"member": "Cl", "r²SCAN": -0.9, "PBEsol": -0.88}, {"member": "Ar", "r²SCAN": -1.11, "PBEsol": -1.06}, {"member": "Ca"}, {"member": "Sc", "r²SCAN": -0.53, "PBEsol": -0.55, "RPBE": -0.51}, {"member": "Ti", "r²SCAN": -0.28, "PBEsol": -0.3}, {"member": "V", "r²SCAN": -0.11, "PBEsol": -0.11, "RPBE": -0.09}, {"member": "Cr", "r²SCAN": -0.07, "PBEsol": -0.07, "RPBE": -0.06}, {"member": "Mn", "r²SCAN": -0.18, "PBEsol": -0.07, "RPBE": -0.09}, {"member": "Co", "r²SCAN": -0.16, "PBEsol": -0.1, "RPBE": -0.1}, {"member": "Ni", "r²SCAN": -0.17, "PBEsol": -0.18, "RPBE": -0.16}, {"member": "Cu"}, {"member": "Zn"}, {"member": "Ga"}, {"member": "Ge", "PBEsol": -0.38}, {"member": "As", "r²SCAN": -0.52, "PBEsol": -0.53, "RPBE": -0.48}, {"member": "Se", "r²SCAN": -0.7, "PBEsol": -0.7, "RPBE": -0.65}, {"member": "Br", "r²SCAN": -0.84}, {"member": "Y", "r²SCAN": -0.83, "PBEsol": -0.85}, {"member": "Zr", "r²SCAN": -0.58, "RPBE": -0.55}, {"member": "Nb", "PBEsol": -0.37, "RPBE": -0.32}, {"member": "Mo", "r²SCAN": -0.15, "PBEsol": -0.17, "RPBE": -0.14}, {"member": "Rh", "r²SCAN": -0.07, "PBEsol": -0.06, "RPBE": -0.07}, {"member": "Pd", "PBEsol": -0.23}, {"member": "Ag"}, {"member": "In"}, {"member": "Sn", "r²SCAN": -0.56, "PBEsol": -0.58, "RPBE": -0.53}, {"member": "Sb", "r²SCAN": -0.53, "PBEsol": -0.56}, {"member": "Te", "r²SCAN": -0.56, "PBEsol": -0.58, "RPBE": -0.53}, {"member": "Hf", "r²SCAN": -0.54, "RPBE": -0.52}, {"member": "Ta", "PBEsol": -0.37, "RPBE": -0.32}, {"member": "W", "r²SCAN": -0.16, "PBEsol": -0.18, "RPBE": -0.14}, {"member": "Re", "r²SCAN": -0.05, "PBEsol": -0.05, "RPBE": -0.04}, {"member": "Ir", "r²SCAN": -0.03, "PBEsol": -0.02, "RPBE": -0.02}, {"member": "Pt", "r²SCAN": -0.19, "PBEsol": -0.17, "RPBE": -0.17}, {"member": "Pb"}]}, {"quantity": "activation energy in the easiest direction less the perfect crystal's, in eV", "methods_and_checks": [{"for": ["H", "Li", "Be", "B", "C", "N", "O", "F", "Na", "Mg", "Al", "Si", "P", "S", "Cl", "Ar", "Ca", "Sc", "Ti", "V", "Ni", "Cu", "Zn", "Ga", "Ge", "As", "Se", "Br", "Y", "Zr", "Nb", "Mo", "Ru's own atoms", "Rh", "Pd", "Ag", "In", "Sn", "Sb", "Te", "Hf", "Ta", "W", "Re", "Ir", "Pt", "Pb"], "about": "r²SCAN forms and saddles in the DFT code, from a learned potential's search, with the other methods as single points on those structures, scaled to their own lattices. They're at 0 K, with one defect in a small periodic cell. Each activation energy counts from the lowest state in its own cell, so a boundary that binds the mover can have a higher one than the crystal and still carry more. H, B, C, N and O were made to travel only as interstitials. This sort missed its lab check, of activation energies in metals. Differences between guests in one metal were off by 0.41 eV, or 148% of their measured size. Differences between metals' self-diffusion were off by 0.50 eV, or 54% of their measured size. Most guests' measurements are of the triple product, which includes segregation, and were compared with the route's top over the guest in the perfect crystal. The median of three of our higher-energy boundaries stood for a polycrystal. Each was taken in its easiest direction, though a real polycrystal needs the harder ones too."}, {"for": ["Cr", "Mn", "Co"], "about": "r²SCAN forms and saddles in the DFT code, from a learned potential's search, with the other methods as single points on those structures, scaled to their own lattices. They're at 0 K, with one defect in a small periodic cell. Each activation energy counts from the lowest state in its own cell, so a boundary that binds the mover can have a higher one than the crystal and still carry more. H, B, C, N and O were made to travel only as interstitials. This sort missed its lab check, of activation energies in metals. Differences between guests in one metal were off by 0.41 eV, or 148% of their measured size. Differences between metals' self-diffusion were off by 0.50 eV, or 54% of their measured size. Most guests' measurements are of the triple product, which includes segregation, and were compared with the route's top over the guest in the perfect crystal. The median of three of our higher-energy boundaries stood for a polycrystal. Each was taken in its easiest direction, though a real polycrystal needs the harder ones too."}], "members": [{"member": "H", "r²SCAN": -0.07, "PBEsol": -0.02, "RPBE": -0.06}, {"member": "Li", "r²SCAN": -0.88, "PBEsol": -0.74}, {"member": "Be", "PBEsol": -0.74}, {"member": "B", "PBEsol": 0.58, "RPBE": 0.44}, {"member": "C", "r²SCAN": 0.1, "PBEsol": 0.23, "RPBE": 0.09}, {"member": "N", "r²SCAN": -0.09, "PBEsol": 0.04, "RPBE": -0.06}, {"member": "O"}, {"member": "F", "r²SCAN": -0.19, "PBEsol": -0.13, "RPBE": -0.2}, {"member": "Na", "r²SCAN": -1.08, "PBEsol": -1.16, "RPBE": -0.99}, {"member": "Mg", "r²SCAN": -1.26, "PBEsol": -1.31, "RPBE": -1.15}, {"member": "Al", "r²SCAN": -1.15, "PBEsol": -1.22, "RPBE": -1.08}, {"member": "Si", "r²SCAN": -0.8, "PBEsol": -0.87, "RPBE": -0.72}, {"member": "P", "r²SCAN": -0.87, "PBEsol": -0.91, "RPBE": -0.85}, {"member": "S", "r²SCAN": -0.88, "PBEsol": -0.96}, {"member": "Cl", "r²SCAN": -1.04, "PBEsol": -1.06, "RPBE": -1.0}, {"member": "Ar", "r²SCAN": -0.58, "RPBE": -0.56}, {"member": "Ca", "r²SCAN": -0.77, "PBEsol": -0.87, "RPBE": -0.69}, {"member": "Sc", "r²SCAN": -1.2, "PBEsol": -1.27}, {"member": "Ti", "r²SCAN": -1.5, "PBEsol": -1.56, "RPBE": -1.4}, {"member": "V", "r²SCAN": -1.44, "PBEsol": -1.53}, {"member": "Cr", "r²SCAN": -1.51, "PBEsol": -1.37, "RPBE": -1.26}, {"member": "Mn", "r²SCAN": -1.51, "PBEsol": -1.51, "RPBE": -1.41}, {"member": "Co", "r²SCAN": -1.27, "PBEsol": -1.37, "RPBE": -1.26}, {"member": "Ni", "r²SCAN": -1.3, "PBEsol": -1.36, "RPBE": -1.25}, {"member": "Cu", "r²SCAN": -1.28, "PBEsol": -1.31, "RPBE": -1.21}, {"member": "Zn", "r²SCAN": -1.18, "PBEsol": -1.24, "RPBE": -1.11}, {"member": "Ga", "r²SCAN": -1.12, "PBEsol": -1.18, "RPBE": -1.06}, {"member": "Ge", "r²SCAN": -0.93, "PBEsol": -0.99, "RPBE": -0.88}, {"member": "As", "PBEsol": -0.77, "RPBE": -0.66}, {"member": "Se", "RPBE": -0.55}, {"member": "Br", "r²SCAN": -0.89, "PBEsol": -0.99, "RPBE": -0.88}, {"member": "Y", "r²SCAN": -0.75, "PBEsol": -0.84, "RPBE": -0.68}, {"member": "Zr", "PBEsol": -1.18}, {"member": "Nb", "r²SCAN": -1.39, "PBEsol": -1.47, "RPBE": -1.3}, {"member": "Mo", "r²SCAN": -1.66, "PBEsol": -1.74, "RPBE": -1.54}, {"member": "Ru's own atoms", "r²SCAN": -1.86, "PBEsol": -1.93, "RPBE": -1.73}, {"member": "Rh", "r²SCAN": -1.75, "PBEsol": -1.83, "RPBE": -1.62}, {"member": "Pd", "r²SCAN": -1.52, "PBEsol": -1.63, "RPBE": -1.41}, {"member": "Ag", "r²SCAN": -1.26, "PBEsol": -1.37, "RPBE": -1.16}, {"member": "In", "r²SCAN": -1.1, "PBEsol": -1.18, "RPBE": -1.03}, {"member": "Sn", "r²SCAN": -1.15, "PBEsol": -1.22, "RPBE": -1.07}, {"member": "Sb", "r²SCAN": -1.19, "PBEsol": -1.25, "RPBE": -1.11}, {"member": "Te", "PBEsol": -1.18, "RPBE": -1.03}, {"member": "Hf", "r²SCAN": -1.16, "RPBE": -1.06}, {"member": "Ta", "r²SCAN": -1.39, "PBEsol": -1.45, "RPBE": -1.29}, {"member": "W", "r²SCAN": -1.62, "PBEsol": -1.69, "RPBE": -1.5}, {"member": "Re", "r²SCAN": -1.74, "PBEsol": -1.83, "RPBE": -1.62}, {"member": "Ir", "r²SCAN": -1.87, "PBEsol": -1.96, "RPBE": -1.75}, {"member": "Pt", "r²SCAN": -1.58, "PBEsol": -1.68, "RPBE": -1.47}, {"member": "Pb", "r²SCAN": -0.96, "PBEsol": -1.04, "RPBE": -0.89}]}, {"quantity": "activation energy of that mover's dilute flux in the easiest direction less the perfect crystal's, in eV (with the segregation energy counted)", "methods_and_checks": [{"for": ["H", "Li", "Be", "B", "C", "N", "O", "F", "Na", "Mg", "Al", "Si", "P", "S", "Cl", "Ar", "Ca", "Sc", "Ti", "V", "Ni", "Cu", "Zn", "Ga", "Ge", "As", "Se", "Br", "Y", "Zr", "Nb", "Mo", "Rh", "Pd", "Ag", "In", "Sn", "Sb", "Te", "Hf", "Ta", "W", "Re", "Ir", "Pt", "Pb"], "about": "r²SCAN forms and saddles in the DFT code, from a learned potential's search, with the other methods as single points on those structures, scaled to their own lattices. They're at 0 K, with one defect in a small periodic cell. Each activation energy counts from the lowest state in its own cell, so a boundary that binds the mover can have a higher one than the crystal and still carry more. H, B, C, N and O were made to travel only as interstitials. This sort missed its lab check, of activation energies in metals. Differences between guests in one metal were off by 0.41 eV, or 148% of their measured size. Differences between metals' self-diffusion were off by 0.50 eV, or 54% of their measured size. Most guests' measurements are of the triple product, which includes segregation, and were compared with the route's top over the guest in the perfect crystal. The median of three of our higher-energy boundaries stood for a polycrystal. Each was taken in its easiest direction, though a real polycrystal needs the harder ones too."}, {"for": ["Cr", "Mn", "Co"], "about": "r²SCAN forms and saddles in the DFT code, from a learned potential's search, with the other methods as single points on those structures, scaled to their own lattices. They're at 0 K, with one defect in a small periodic cell. Each activation energy counts from the lowest state in its own cell, so a boundary that binds the mover can have a higher one than the crystal and still carry more. H, B, C, N and O were made to travel only as interstitials. This sort missed its lab check, of activation energies in metals. Differences between guests in one metal were off by 0.41 eV, or 148% of their measured size. Differences between metals' self-diffusion were off by 0.50 eV, or 54% of their measured size. Most guests' measurements are of the triple product, which includes segregation, and were compared with the route's top over the guest in the perfect crystal. The median of three of our higher-energy boundaries stood for a polycrystal. Each was taken in its easiest direction, though a real polycrystal needs the harder ones too."}], "members": [{"member": "H", "r²SCAN": -0.17, "PBEsol": -0.15, "RPBE": -0.15}, {"member": "Li"}, {"member": "Be"}, {"member": "B", "PBEsol": -1.04, "RPBE": -0.97}, {"member": "C", "r²SCAN": -0.77, "PBEsol": -0.75, "RPBE": -0.69}, {"member": "N", "r²SCAN": -0.75, "RPBE": -0.69}, {"member": "O", "r²SCAN": -0.98, "PBEsol": -0.93, "RPBE": -0.9}, {"member": "F", "r²SCAN": -1.17, "PBEsol": -1.12, "RPBE": -1.12}, {"member": "Na", "r²SCAN": -1.67, "PBEsol": -1.77, "RPBE": -1.57}, {"member": "Mg", "r²SCAN": -1.73, "PBEsol": -1.81, "RPBE": -1.6}, {"member": "Al", "r²SCAN": -1.46, "PBEsol": -1.56}, {"member": "Si", "r²SCAN": -1.13, "PBEsol": -1.22, "RPBE": -1.04}, {"member": "P", "r²SCAN": -1.5, "PBEsol": -1.53, "RPBE": -1.46}, {"member": "S", "r²SCAN": -1.76, "PBEsol": -1.84, "RPBE": -1.62}, {"member": "Cl", "r²SCAN": -1.94, "PBEsol": -1.94, "RPBE": -1.82}, {"member": "Ar", "r²SCAN": -1.69, "PBEsol": -1.82, "RPBE": -1.58}, {"member": "Ca", "r²SCAN": -1.56, "PBEsol": -1.67, "RPBE": -1.46}, {"member": "Sc", "r²SCAN": -1.73, "PBEsol": -1.82, "RPBE": -1.6}, {"member": "Ti", "r²SCAN": -1.78, "PBEsol": -1.86, "RPBE": -1.68}, {"member": "V", "r²SCAN": -1.55, "PBEsol": -1.63, "RPBE": -1.47}, {"member": "Cr", "r²SCAN": -1.57, "PBEsol": -1.44, "RPBE": -1.32}, {"member": "Mn", "r²SCAN": -1.69, "PBEsol": -1.59, "RPBE": -1.5}, {"member": "Co", "r²SCAN": -1.43, "PBEsol": -1.47, "RPBE": -1.36}, {"member": "Ni", "r²SCAN": -1.47, "PBEsol": -1.54, "RPBE": -1.41}, {"member": "Cu", "r²SCAN": -1.53, "PBEsol": -1.58, "RPBE": -1.45}, {"member": "Zn", "r²SCAN": -1.53, "PBEsol": -1.59, "RPBE": -1.46}, {"member": "Ga", "r²SCAN": -1.47, "PBEsol": -1.54, "RPBE": -1.39}, {"member": "Ge", "r²SCAN": -1.29, "PBEsol": -1.37, "RPBE": -1.22}, {"member": "As", "PBEsol": -1.3, "RPBE": -1.15}, {"member": "Se", "r²SCAN": -1.27, "PBEsol": -1.31, "RPBE": -1.2}, {"member": "Br", "r²SCAN": -1.74, "PBEsol": -1.81, "RPBE": -1.64}, {"member": "Y", "r²SCAN": -1.58, "PBEsol": -1.69, "RPBE": -1.47}, {"member": "Zr", "r²SCAN": -1.67, "PBEsol": -1.78, "RPBE": -1.57}, {"member": "Nb", "r²SCAN": -1.74, "PBEsol": -1.83, "RPBE": -1.62}, {"member": "Mo", "r²SCAN": -1.82, "PBEsol": -1.91, "RPBE": -1.68}, {"member": "Rh", "r²SCAN": -1.81, "PBEsol": -1.89, "RPBE": -1.68}, {"member": "Pd", "r²SCAN": -1.77, "PBEsol": -1.86, "RPBE": -1.65}, {"member": "Ag", "r²SCAN": -1.73, "PBEsol": -1.83, "RPBE": -1.61}, {"member": "In", "r²SCAN": -1.7, "PBEsol": -1.8, "RPBE": -1.59}, {"member": "Sn", "r²SCAN": -1.71, "PBEsol": -1.81, "RPBE": -1.6}, {"member": "Sb", "r²SCAN": -1.73, "PBEsol": -1.81, "RPBE": -1.61}, {"member": "Te", "r²SCAN": -1.66, "PBEsol": -1.75, "RPBE": -1.56}, {"member": "Hf", "r²SCAN": -1.7, "PBEsol": -1.8, "RPBE": -1.58}, {"member": "Ta", "r²SCAN": -1.73, "PBEsol": -1.82, "RPBE": -1.61}, {"member": "W", "r²SCAN": -1.78, "PBEsol": -1.87, "RPBE": -1.65}, {"member": "Re", "r²SCAN": -1.78, "PBEsol": -1.88, "RPBE": -1.67}, {"member": "Ir", "r²SCAN": -1.9, "PBEsol": -1.98, "RPBE": -1.77}, {"member": "Pt", "r²SCAN": -1.76, "PBEsol": -1.85, "RPBE": -1.64}, {"member": "Pb", "r²SCAN": -1.67, "PBEsol": -1.77, "RPBE": -1.56}]}]}